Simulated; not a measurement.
{"series": "Ideal strengths of cementite-type NiAl3", "what_changes": "the load", "about": "These values are gathered from the members' own records, and the series may have further members that aren't given here. A pair of members is compared in the methods that have both. The methods disagree on it if two put it in opposite orders, each by more than any stated margin, and it's otherwise too close to tell if one is within that margin. Signs are counted likewise. A percentage is null where the mean size is within the margin. Agreement between methods doesn't show that they're right.", "quantities": [{"quantity": "the peak stress, in GPa", "methods_and_checks": [{"for": ["tension along [0 0 1]", "tension along [0 1 0]", "tension along [1 0 0]"], "about": "The ideal strength is the first peak of the true stress against the engineering strain, along a path that keeps the cell's periodicity and the symmetry that the load leaves. It is an upper bound for a crystal with no defects, and real ones usually fail far below it. Each functional followed its own path in VASP 6.6.1 (a patched build). On the cases calculated so far, the main method missed its check against published measurements, most of them taken from abstracts or at second hand: the limit in tension should be at least the strength of the best whiskers, nanowires and sheets, and was 2.4 times that at the median of 31 axes. But it was over 10% below in 5, mostly fcc metals along [1 1 0], whose measurements are themselves doubtful. Over all, the order was right in 84% of the pairs whose measurements differ by over 30%."}, {"for": ["shear on (0 1 0) along [0 0 1]", "shear on (0 1 0) along [1 0 0]", "shear on (1 1 0) along [0 0 1]"], "about": "The ideal strength is the first peak of the true stress against the engineering strain, along a path that keeps the cell's periodicity and the symmetry that the load leaves. It is an upper bound for a crystal with no defects, and real ones usually fail far below it. Each functional followed its own path in VASP 6.6.1 (a patched build). On the cases calculated so far, the main method missed its check against published measurements, most of them taken from abstracts or at second hand: a crystal's lowest limit in shear differed from the stress at an indenter's first pop-in by 38% (1.9 GPa) at the median of 22 crystals, and was the higher in 12, and the order was right in 83% of the pairs whose measurements differ by over 30%."}], "members": [{"member": "tension along [0 0 1]", "r2SCAN": 11.7, "PBEsol": 9.88, "RPBE": 8.75}, {"member": "tension along [0 1 0]", "note": "In r²SCAN the path becomes unstable at about 11.3% strain and 12.9 GPa, which is 92% of its highest stress, by a long elastic wave that runs along about (1, 0, 0) in x, y and z and moves the atoms along (0, 1, 0). Beyond that the crystal would leave this path. It may fail there, or turn into a less symmetric form that carries more, which wasn't followed.", "r2SCAN": 14.1, "PBEsol": 13.9, "RPBE": 12.4}, {"member": "tension along [1 0 0]", "r2SCAN": 13.3, "PBEsol": 12.1, "RPBE": 10.6}, {"member": "shear on (0 1 0) along [0 0 1]", "r2SCAN": 9.2, "PBEsol": 9.14, "RPBE": 7.79}, {"member": "shear on (0 1 0) along [1 0 0]", "r2SCAN": 11.8, "PBEsol": 10.8, "RPBE": 9.23}, {"member": "shear on (1 1 0) along [0 0 1]", "r2SCAN": 8.27, "PBEsol": 8.28, "RPBE": 6.93}], "agreement": {"margin": 0.2, "all methods": {"on_each_member's_sign": {"agree": 6, "disagree": 0}, "on_each_pair's_order": {"agree": 14, "disagree": 0, "too_close_to_tell": 1}}, "PBEsol against r2SCAN": {"on_each_member's_sign": {"agree": 6, "disagree": 0}, "on_each_pair's_order": {"agree": 14, "disagree": 0, "too_close_to_tell": 1}, "mean_difference": -0.712, "mean_absolute_difference_as_percent_of_the_mean_size": 6.3, "mean_absolute_difference_in_changes_between_members_as_percent_of_their_mean_size": 32.2}, "RPBE against r2SCAN": {"on_each_member's_sign": {"agree": 6, "disagree": 0}, "on_each_pair's_order": {"agree": 14, "disagree": 0, "too_close_to_tell": 1}, "mean_difference": -2.11, "mean_absolute_difference_as_percent_of_the_mean_size": 18.5, "mean_absolute_difference_in_changes_between_members_as_percent_of_their_mean_size": 30.8}}}, {"quantity": "the strain at the peak, in per cent", "methods_and_checks": [{"for": ["tension along [0 0 1]", "tension along [0 1 0]", "tension along [1 0 0]"], "about": "The ideal strength is the first peak of the true stress against the engineering strain, along a path that keeps the cell's periodicity and the symmetry that the load leaves. It is an upper bound for a crystal with no defects, and real ones usually fail far below it. Each functional followed its own path in VASP 6.6.1 (a patched build). On the cases calculated so far, the main method missed its check against published measurements, most of them taken from abstracts or at second hand: the limit in tension should be at least the strength of the best whiskers, nanowires and sheets, and was 2.4 times that at the median of 31 axes. But it was over 10% below in 5, mostly fcc metals along [1 1 0], whose measurements are themselves doubtful. Over all, the order was right in 84% of the pairs whose measurements differ by over 30%."}, {"for": ["shear on (0 1 0) along [0 0 1]", "shear on (0 1 0) along [1 0 0]", "shear on (1 1 0) along [0 0 1]"], "about": "The ideal strength is the first peak of the true stress against the engineering strain, along a path that keeps the cell's periodicity and the symmetry that the load leaves. It is an upper bound for a crystal with no defects, and real ones usually fail far below it. Each functional followed its own path in VASP 6.6.1 (a patched build). On the cases calculated so far, the main method missed its check against published measurements, most of them taken from abstracts or at second hand: a crystal's lowest limit in shear differed from the stress at an indenter's first pop-in by 38% (1.9 GPa) at the median of 22 crystals, and was the higher in 12, and the order was right in 83% of the pairs whose measurements differ by over 30%."}], "members": [{"member": "tension along [0 0 1]", "r2SCAN": 15.0, "PBEsol": 15.0, "RPBE": 15.0}, {"member": "tension along [0 1 0]", "note": "In r²SCAN the path becomes unstable at about 11.3% strain and 12.9 GPa, which is 92% of its highest stress, by a long elastic wave that runs along about (1, 0, 0) in x, y and z and moves the atoms along (0, 1, 0). Beyond that the crystal would leave this path. It may fail there, or turn into a less symmetric form that carries more, which wasn't followed.", "r2SCAN": 13.5, "PBEsol": 13.8, "RPBE": 13.2}, {"member": "tension along [1 0 0]", "r2SCAN": 12.5, "PBEsol": 12.5, "RPBE": 11.4}, {"member": "shear on (0 1 0) along [0 0 1]", "r2SCAN": 15.8, "PBEsol": 17.5, "RPBE": 17.5}, {"member": "shear on (0 1 0) along [1 0 0]", "r2SCAN": 21.0, "PBEsol": 21.0, "RPBE": 20.1}, {"member": "shear on (1 1 0) along [0 0 1]", "r2SCAN": 13.1, "PBEsol": 14.0, "RPBE": 13.6}], "agreement": {"margin": 2.0, "all methods": {"on_each_member's_sign": {"agree": 6, "disagree": 0}, "on_each_pair's_order": {"agree": 9, "disagree": 0, "too_close_to_tell": 6}}, "PBEsol against r2SCAN": {"on_each_member's_sign": {"agree": 6, "disagree": 0}, "on_each_pair's_order": {"agree": 9, "disagree": 0, "too_close_to_tell": 6}, "mean_difference": 0.483, "mean_absolute_difference_as_percent_of_the_mean_size": 3.2, "mean_absolute_difference_in_changes_between_members_as_percent_of_their_mean_size": 22.1}, "RPBE against r2SCAN": {"on_each_member's_sign": {"agree": 6, "disagree": 0}, "on_each_pair's_order": {"agree": 9, "disagree": 0, "too_close_to_tell": 6}, "mean_difference": -0.0167, "mean_absolute_difference_as_percent_of_the_mean_size": 5.0, "mean_absolute_difference_in_changes_between_members_as_percent_of_their_mean_size": 35.5}}}]}